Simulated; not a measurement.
{"title": "A molecule breaks one of a surface atom's bonds (the etchant: Cl₂; the proton's relay: none; the surface: Si(111), with one Cl on each top Si atom; the site: 1; the bond: to *Si (a back bond); the atom's end groups: Cl₃; the atom's bonds to the solid: 1; the earlier steps: 2 × Cl₂)", "sort": "a molecule breaks one of a surface atom's bonds", "series": [{"series": "A molecule breaks one of a surface atom's bonds (the proton's relay: none; the surface: Si(111), with one Cl on each top Si atom; the site: 1; the bond: to *Si (a back bond); the atom's end groups: Cl₃; the atom's bonds to the solid: 1; the earlier steps: 2 × Cl₂)", "what_changes": "the etchant", "here": "Cl₂"}, {"series": "A molecule breaks one of a surface atom's bonds (the etchant: Cl₂; the proton's relay: none; the atom's end groups: Cl₃; the atom's bonds to the solid: 1; the earlier steps: 2 × Cl₂; the kind of bond: one to the solid)", "what_changes": "the surface and its site", "here": "Si(111), with one Cl on each top Si atom; site 1; (*Si)SiCl₃; bond to *Si (a back bond)"}, {"series": "A molecule breaks one of a surface atom's bonds (the etchant: Cl₂; the proton's relay: none; the surface: Si(111), with one Cl on each top Si atom; the site: 1; the atom's end groups at first: Cl; the kind of bond: one to the solid; the earlier steps' gas: Cl₂)", "what_changes": "the number of earlier steps on that atom", "here": "2, (*Si)SiCl₃, bond to *Si (a back bond)"}, {"series": "A molecule breaks one of a surface atom's bonds (the etchant: X₂; the proton's relay: none; the surface: Si(111), with one X on each top Si atom; the site: 1; the bond: to *Si (a back bond); the atom's end groups: X₃; the atom's bonds to the solid: 1; the earlier steps: 2 × X₂)", "what_changes": "the halogen X", "here": "Cl"}], "method": "The structures were to be converged with r²SCAN+rVV10 on a slab, in the DFT code, after any search for them with a learned potential.", "no_result": "The step wasn't searched, since the product of the earlier step (*Si)₂SiCl₂ + Cl₂(g) → (*Si)SiCl₃ + *SiCl rearranged as it relaxed. ", "run_times": ["search for the lowest product with the learned potential PET-MAD and D3(BJ), 3 runs (74 to 76 atoms): 94 to 251 s each on 16 vCPUs (AMD EPYC, Intel Xeon).", "r²SCAN+rVV10 relaxation, with the learned potential PET-MAD choosing the steps, 4 runs (72 to 76 atoms): 22 to 36 s each on 16 vCPUs (AMD EPYC).", "r²SCAN+rVV10 single point, with a search for lower electronic states, 4 runs (72 to 76 atoms): 39 to 45 s each on 16 vCPUs (AMD EPYC).", "r²SCAN+rVV10 relaxation of a molecule in the DFT code, with the learned potential PET-MAD choosing the steps (2 atoms): 10 s on 8 vCPUs (AMD EPYC).", "r²SCAN+rVV10 single point of a molecule in the DFT code, with a search for lower electronic states (2 atoms): 13 s on 8 vCPUs (AMD EPYC)."]}